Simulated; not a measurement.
{"series": "Adsorption of SiH4 on bare silicides and aluminides, beyond DFT", "what_changes": "the compound", "about": "These values are gathered from the members' own records, and the series may have further members that aren't given here. A pair of members is compared in the methods that have both. The methods disagree on it if two put it in opposite orders, each by more than any stated margin, and it's otherwise too close to tell if one is within that margin. Signs are counted likewise. A percentage is null where the mean size is within the margin. Agreement between methods doesn't show that they're right.", "quantities": [{"quantity": "adsorption energy, in eV", "methods_and_checks": ["Plane-wave PAW DFT, with one adsorbate in a periodic slab's cell. A learned potential proposed the poses, r²SCAN+rVV10 relaxed the best, and the other functionals took its lowest structure, which they relaxed again on metals and left as it was elsewhere, so another form may be lower in them. Each value is for the lowest structure found in which the adsorbate stays whole, counted from the clean slab and the free adsorbate, and is negative for binding. A member that reacted in every start, or in effect in its lowest structure, is missing. Reactions weren't searched for and no barrier was calculated, so a member with no remark on a lower product may be only metastable too. Members can also differ in their cell, as each one's coverage shows, and unlike surfaces in their slab's thickness and in how fully they're ended. The methods beyond DFT are single points on r²SCAN+rVV10's structures. The RPA takes the whole slab and PBEsol's orbitals, and rSE adds renormalised single excitations. A CCSD(T)-corrected value is RPA+rSE's on the slab, or failing that r²SCAN+rVV10's, plus CCSD(T)'s difference from it on a capped cluster."], "members": [{"member": "bare C54-TiSi₂(001)", "note": "0.6 per nm²; H bonded to the surface's Ti at 1.85 Å; counted from a metastable form of the clean slab; in r²SCAN+rVV10 its class is unchecked against measurements; its own record has a doubt; in RPA its class is unchecked against measurements", "RPA": -0.58, "r²SCAN+rVV10": -1.02, "rev-vdW-DF2": -0.95, "optB88-vdW": -0.98, "RPBE": -0.37}, {"member": "bare NiSi(010), in the setting Pnma, whose b is the shortest axis", "note": "0.9 per nm²; Si bonded to the surface's Ni at 2.32 Å; counted from a metastable form of the clean slab; the search also met a lower product of a reaction, at -1.75 eV in r²SCAN+rVV10; in r²SCAN+rVV10 its class is unchecked against measurements; in RPA its class is unchecked against measurements", "RPA": -0.46, "r²SCAN+rVV10": -0.95, "rev-vdW-DF2": -0.8, "vdW-DF2": 0.09, "RPBE": -0.2}], "agreement": {"margin": 0.05, "all methods": {"on_each_member's_sign": {"agree": 1, "disagree": 1}, "on_each_pair's_order": {"agree": 1, "disagree": 0}}, "r²SCAN+rVV10 against RPA": {"on_each_member's_sign": {"agree": 2, "disagree": 0}, "on_each_pair's_order": {"agree": 1, "disagree": 0}, "mean_difference": -0.465, "mean_absolute_difference_as_percent_of_the_mean_size": 89.4, "mean_absolute_difference_in_changes_between_members_as_percent_of_their_mean_size": 41.7}, "rev-vdW-DF2 against RPA": {"on_each_member's_sign": {"agree": 2, "disagree": 0}, "on_each_pair's_order": {"agree": 1, "disagree": 0}, "mean_difference": -0.355, "mean_absolute_difference_as_percent_of_the_mean_size": 68.3, "mean_absolute_difference_in_changes_between_members_as_percent_of_their_mean_size": 25.0}, "RPBE against RPA": {"on_each_member's_sign": {"agree": 2, "disagree": 0}, "on_each_pair's_order": {"agree": 1, "disagree": 0}, "mean_difference": 0.235, "mean_absolute_difference_as_percent_of_the_mean_size": 45.2, "mean_absolute_difference_in_changes_between_members_as_percent_of_their_mean_size": 41.7}}}]}